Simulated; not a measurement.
{"material": "Fm-3m Ni(111) on Pnnm In₄Se₃(010)", "family": "metals on semiconductors and insulators", "design": {"substrate": "In4Se3", "film": "Ni", "fit": 1}, "method": "One abrupt interface between two stoichiometric slabs in vacuum, at 0 K, with the film strained to the substrate. Indices are on the axes of each space group's standard setting. Each crystal was relaxed beforehand in r²SCAN+rVV10 in VASP. The learned potential PET-MAD ranked its faces and endings, and with D3 chose the arrangement, and but for magnetic metals and some other magnets set the film's thinning and inner displacements and each slab's far face, which DFT holds as they are. r²SCAN+rVV10 in our DFT code (PAW, 480 eV, dipole correction) relaxed up to 6 Å on each side of the interface, and the same atoms of each slab alone, for up to three pairs of endings. The values are those of the pair with the highest work of separation less the cost of its two cuts, which is the potential's less what the bare slabs gain in DFT. Band edges are those of the unstrained bulk crystals in HSE06, plus any spin–orbit shift from r²SCAN in VASP, lined up by the atoms' potentials in each slab's middle, and followed to the interface along any field there.", "check_against_measurements": {"summary": "The barriers were compared with published measurements on 249 pairs, whatever face was measured and with a pair's two barriers related by its measured gap, and were 0.45 eV off for electrons and 0.53 for holes (root mean square), with the largest misses on wide gaps. Their differences between two substrates under one metal beat predicting none, though for electrons only narrowly without the gaps of over 5 eV, but those between two metals on one substrate didn't: they were 0.44 eV off against 0.38, though 70% of those measured at 0.2 eV or more had the right sign. The works were compared with those of 62 pairs, mostly from liquid drops on ceramics or glass and then raised by 28% (the median by which the solid metals' calculated surface energies exceed their liquids' measured surface tensions), and were 0.76 J/m² too high on average, most of all on nitrides, SiC and diamond, and their differences were worse than predicting none (1.04 against 0.54 J/m²). The dipole is unchecked. Where two metals' barriers were calculated to differ by 0.65 eV or more, the measured difference was typically a third of that, so a ranking of metals is the calculation's, and may not hold in real contacts. The 25 electron barriers that were calculated at 0.6 eV or less, with 1.5 eV or more for holes, were 0.5 eV too low on average. About a fifth of the library was added after this comparison: most of its magnets, ordered alloys and semimetals, every crystal of over 24 atoms, and those with Pr, Nd or a noble gas. Eleven electron barriers with those metals, seven of them Cr's, were then 0.77 eV off, or 0.43 without Cr on BN, which was 2.2 eV too low. Three more were stopped unfinished.", "properties": {"electron barrier": {"bar": "missed, with an error in a change of substrate of 0.63 eV, against a bar of 0.40 and 1.31 for predicting no change", "least_change_taken_as_resolved": "0.65 eV"}, "hole barrier": {"bar": "missed, with an error in a change of substrate of 0.80 eV, against a bar of 0.40 and 1.71 for predicting no change", "least_change_taken_as_resolved": "0.8 eV"}}, "failed": {"a barrier's change between two metals on one substrate": "an error of 0.44 eV, against a bar of 0.40 and 0.38 for predicting no change", "work of separation": "an error in a change of 1.04 J/m², against a bar of 0.45 and 0.54 for predicting no change"}}, "known_limit": "Against measurements of liquid metals on crystals with a gap, this method's works of separation did worse than predicting no change. They are those of ideal, clean faces, and can be many times the measured ones, above all on diamond, SiC and nitrides.", "warnings": ["Only those faces of In₄Se₃ that have small cells were tried, so it may have one of lower energy.", "Nothing tests how far the two crystals would react in time, or whether this interface could be grown. Other faces, endings or oxygen contents can give very different values."], "caution": "Some of these results are doubtful; see the notes after them.", "substrate": {"formula": "In4Se3", "space_group": "Pnnm", "lattice_lengths_A": [12.372, 15.444, 4.085], "face": "(010)", "cells_in_the_ending": 1, "outer_planes_before_relaxing": "InSe, In at 1.7 Å, Se at 2.6 Å", "on_the_relaxed_bare_face": "each element's outermost atom lies at a depth of 0.0 Å for Se and 0.4 Å for In", "hse06_gap_eV": 0.62, "r2scan_rvv10_gap_without_spin_orbit_coupling_eV": 0.45, "spin_orbit_coupling_included": true, "bare_ionisation_energy_eV": 4.86, "bare_electron_affinity_eV": 4.23}, "film": {"formula": "Ni", "space_group": "Fm-3m", "lattice_lengths_A": [3.469, 3.469, 3.469], "face": "(111)", "cells_in_the_ending": 1, "outer_planes_before_relaxing": "Ni, Ni at 2.0 Å", "note": "The lattice lengths are the unstrained crystal's, and the bare levels the strained film's.", "bare_work_function_eV": 5.06}, "fit": "10 cells of Ni(111) on 1 of In₄Se₃(010), with [1-21] along [001], in 50.5 Å² and 102 atoms; the film is strained by +0.9% and −3.9% in the plane and +1.6% along its normal", "values": {"electron_barrier_eV": 0.01, "hole_barrier_eV": 0.61, "work_of_separation_J_per_m2": 0.95, "shortest_distance_across_A": 2.32, "interface_dipole_eV": 0.81}, "standard_errors": {"electron_barrier_eV": 0.2, "hole_barrier_eV": 0.2, "interface_dipole_eV": 0.2}, "definitions": {"electron_barrier_eV": "The substrate's conduction edge less the Fermi level.", "hole_barrier_eV": "The Fermi level less the substrate's valence edge.", "work_of_separation_J_per_m2": "The energy to part the interface into two relaxed slabs, with the film still strained.", "shortest_distance_across_A": "The shortest distance between an atom of the substrate and one of the film.", "interface_dipole_eV": "How far joining raises the film's levels against the substrate's, from where a common vacuum level puts them.", "standard_errors": "Rough allowances for tied endings, a field in a slab, charge in r²SCAN's bands or a semimetal's gap on the k-mesh. They aren't statistical, and leave out the method's own error."}, "search": ["the learned potential PET-MAD, with D3's dispersion, relaxed 32 placings, and has a work of separation of 1.12 J/m² for this one", "In₄Se₃ ends, before relaxing and in one cell of its face, in InSe, In at 1.7 Å, Se at 2.6 Å", "in the search, ferromagnetic Ni kept its bulk's structure throughout"], "other_endings": [], "bonding": "shortest distance across 2.32 Å (Ni–Se, the film's atom first); contacts within 1.17 times their covalent radii and 0.7 Å of both atoms' shortest: Ni–Se 5.9 per nm² at 2.32–2.51 Å, Ni–In 5.9 per nm² at 2.54–2.62 Å", "structure": {"cell_A": [[4.085, 0.0, 0.0], [0.0, 12.372, 0.0], [0.0, 0.0, 50.4]], "symbols": "In Se In Se In In Se Se In In Se In Se In In Se In Se In In Se Se In In Se In Se In In Se In Se In In Se Se In In Se In Se In Ni Ni Ni Ni Ni Ni Ni Ni Ni Ni Ni Ni Ni Ni Ni Ni Ni Ni Ni Ni Ni Ni Ni Ni Ni Ni Ni Ni Ni Ni Ni Ni Ni Ni Ni Ni Ni Ni Ni Ni Ni Ni Ni Ni Ni Ni Ni Ni Ni Ni Ni Ni Ni Ni Ni Ni Ni Ni Ni Ni", "substrate_atoms": 42, "positions_from_the_learned_potential_A": [[4.08, 11.02, 6.91], [4.08, 8.15, 6.54], [2.04, 7.89, 8.17], [2.04, 10.44, 9.21], [2.05, 6.51, 10.58], [4.08, 10.43, 11.04], [2.05, 1.74, 11.06], [0.01, 7.88, 11.83], [2.04, 4.15, 12.11], [0.01, 0.52, 12.36], [0.0, 4.32, 13.87], [2.04, 7.49, 14.22], [2.04, 10.44, 14.23], [0.0, 1.78, 14.83], [0.0, 10.59, 15.9], [2.04, 1.93, 16.5], [2.04, 4.88, 16.51], [0.0, 8.05, 16.86], [0.0, 12.06, 18.26], [2.04, 8.18, 18.62], [0.0, 4.46, 18.89], [2.04, 10.65, 19.56], [0.0, 1.99, 19.83], [2.04, 5.87, 20.2], [2.04, 1.87, 21.59], [0.0, 11.07, 21.95], [0.0, 8.11, 21.95], [2.04, 4.41, 22.55], [2.04, 7.97, 23.62], [0.0, 4.26, 24.22], [0.0, 1.3, 24.23], [2.04, 10.51, 24.59], [2.02, 6.71, 26.1], [4.08, 10.3, 26.32], [2.05, 1.75, 26.63], [4.07, 7.94, 27.43], [2.07, 4.3, 27.51], [0.01, 0.32, 27.78], [0.01, 4.31, 29.32], [4.04, 1.73, 30.17], [1.99, 2.03, 31.82], [2.95, 5.84, 31.54], [2.19, 11.95, 43.86], [2.87, 10.72, 41.83], [1.51, 10.72, 39.79], [2.19, 11.95, 37.75], [2.87, 10.72, 35.72], [1.51, 10.72, 33.68], [2.19, 2.06, 43.86], [2.87, 0.82, 41.83], [1.51, 0.82, 39.79], [2.19, 2.06, 37.75], [2.87, 0.82, 35.72], [1.51, 0.82, 33.68], [0.15, 0.82, 43.86], [0.83, 11.95, 41.83], [3.55, 11.95, 39.79], [0.15, 0.82, 37.75], [0.83, 11.95, 35.72], [3.55, 11.95, 33.68], [2.19, 4.53, 43.86], [2.87, 3.29, 41.83], [1.51, 3.29, 39.79], [2.19, 4.53, 37.75], [2.87, 3.29, 35.72], [1.51, 3.29, 33.68], [0.15, 3.29, 43.86], [0.83, 2.06, 41.83], [3.55, 2.06, 39.79], [0.15, 3.29, 37.75], [0.83, 2.06, 35.72], [3.55, 2.06, 33.68], [2.19, 7.01, 43.86], [2.87, 5.77, 41.83], [1.51, 5.77, 39.79], [2.19, 7.01, 37.75], [2.87, 5.77, 35.72], [1.51, 5.77, 33.68], [0.15, 5.77, 43.86], [0.83, 4.53, 41.83], [3.55, 4.53, 39.79], [0.15, 5.77, 37.75], [0.83, 4.53, 35.72], [3.55, 4.53, 33.68], [2.19, 9.48, 43.86], [2.87, 8.24, 41.83], [1.51, 8.24, 39.79], [2.19, 9.48, 37.75], [2.87, 8.24, 35.72], [1.51, 8.24, 33.68], [0.15, 8.24, 43.86], [0.83, 7.01, 41.83], [3.55, 7.01, 39.79], [0.15, 8.24, 37.75], [0.83, 7.01, 35.72], [3.55, 7.01, 33.68], [0.15, 10.72, 43.86], [0.83, 9.48, 41.83], [3.55, 9.48, 39.79], [0.15, 10.72, 37.75], [0.83, 9.48, 35.72], [3.55, 9.48, 33.68]], "relaxed_positions_A": [[4.08, 11.02, 6.91], [4.08, 8.15, 6.54], [2.04, 7.89, 8.17], [2.04, 10.44, 9.21], [2.05, 6.51, 10.58], [4.08, 10.43, 11.04], [2.05, 1.74, 11.06], [0.01, 7.88, 11.83], [2.04, 4.15, 12.11], [0.01, 0.52, 12.36], [0.0, 4.32, 13.87], [2.04, 7.49, 14.22], [2.04, 10.44, 14.23], [0.0, 1.78, 14.83], [0.0, 10.59, 15.9], [2.04, 1.93, 16.5], [2.04, 4.88, 16.51], [0.0, 8.05, 16.86], [0.0, 12.06, 18.26], [2.04, 8.18, 18.62], [0.0, 4.46, 18.89], [2.04, 10.65, 19.56], [0.0, 1.99, 19.83], [2.04, 5.87, 20.2], [2.04, 1.87, 21.59], [0.0, 11.07, 21.95], [0.0, 8.11, 21.95], [2.04, 4.41, 22.55], [2.04, 7.97, 23.62], [0.0, 4.26, 24.22], [0.0, 1.3, 24.23], [2.04, 10.51, 24.59], [2.03, 6.71, 26.1], [4.09, 10.29, 26.32], [2.04, 1.77, 26.62], [4.08, 7.94, 27.43], [2.05, 4.31, 27.51], [-0.0, 0.32, 27.76], [-0.01, 4.32, 29.3], [4.01, 1.74, 30.13], [1.96, 2.0, 31.81], [3.01, 5.86, 31.55], [2.27, 11.95, 43.82], [2.95, 10.72, 41.79], [1.59, 10.72, 39.75], [2.22, 11.95, 37.73], [2.86, 10.71, 35.73], [1.48, 10.69, 33.72], [2.27, 2.06, 43.82], [2.95, 0.82, 41.79], [1.59, 0.82, 39.75], [2.22, 2.06, 37.74], [2.87, 0.83, 35.74], [1.48, 0.75, 33.7], [0.22, 0.82, 43.82], [0.91, 11.95, 41.79], [3.63, 11.95, 39.75], [0.18, 0.82, 37.74], [0.83, 11.97, 35.71], [3.53, 11.91, 33.75], [2.27, 4.53, 43.82], [2.95, 3.29, 41.79], [1.59, 3.29, 39.75], [2.22, 4.53, 37.74], [2.87, 3.3, 35.74], [1.48, 3.34, 33.68], [0.22, 3.29, 43.82], [0.91, 2.06, 41.79], [3.63, 2.06, 39.75], [0.18, 3.3, 37.74], [0.83, 2.06, 35.71], [3.53, 2.05, 33.76], [2.27, 7.0, 43.82], [2.95, 5.77, 41.79], [1.59, 5.77, 39.75], [2.22, 7.01, 37.74], [2.86, 5.77, 35.74], [1.46, 5.8, 33.66], [0.22, 5.77, 43.82], [0.91, 4.53, 41.79], [3.63, 4.53, 39.75], [0.18, 5.77, 37.74], [0.84, 4.53, 35.7], [3.52, 4.55, 33.76], [2.27, 9.48, 43.82], [2.95, 8.24, 41.79], [1.59, 8.24, 39.75], [2.22, 9.48, 37.73], [2.86, 8.23, 35.73], [1.48, 8.26, 33.71], [0.22, 8.24, 43.82], [0.91, 7.0, 41.79], [3.63, 7.0, 39.75], [0.18, 8.24, 37.73], [0.83, 6.99, 35.72], [3.52, 7.05, 33.74], [0.22, 10.72, 43.82], [0.91, 9.48, 41.79], [3.63, 9.48, 39.75], [0.18, 10.71, 37.74], [0.82, 9.47, 35.71], [3.52, 9.48, 33.72]], "largest_force_eV_per_A": 0.056}, "notes_on_the_results": {"warnings": ["The Fermi level has reached r²SCAN's own conduction band, whose carriers hold it back, so the barriers are less sure. The edges are read just behind the relaxed atoms.", "The joined cell has rearranged, moving an atom of In in In₄Se₃ by 1.4 Å, and another search could end elsewhere.", "The crystals have begun to react or mix, and the values include that. These atoms have lost at least half of their shortest bonds to their own crystal, and are bonded to the other: 1 In of In₄Se₃ (from Se to Ni)."]}, "run_times": ["structure search with the learned potential PET-MAD and D3 (102 atoms): 139 s on 16 vCPUs (AMD EPYC).", "r²SCAN+rVV10 potentials and edges of a bulk crystal in our DFT code (28 atoms): 11 s on 16 vCPUs (AMD EPYC).", "HSE06 band edges of a bulk crystal in our DFT code (28 atoms): 13 s on 60 vCPUs (AMD EPYC).", "r²SCAN+rVV10 relaxation of a slab in our DFT code, 3 runs (42 to 102 atoms): 50 to 1,474 s each on 16 vCPUs (AMD EPYC).", "r²SCAN+rVV10 single point of a slab in our DFT code (102 atoms): 515 s on 60 vCPUs (AMD EPYC).", "r²SCAN+rVV10 single point of a slab in our DFT code, 2 runs (42 to 60 atoms): 71 to 390 s each on 16 vCPUs (AMD EPYC)."]}